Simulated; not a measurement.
{"material": "I-42d CdSiAs₂(101) on Pbcn Rh₂S₃(100)", "family": "junctions of semiconductors and insulators", "design": {"substrate": "Rh2S3", "film": "CdSiAs2", "fit": 1}, "method": "One abrupt interface between two stoichiometric slabs in vacuum, at 0 K, with the film strained to the substrate. Indices are on the axes of each space group's standard setting. Each crystal was relaxed beforehand in r²SCAN+rVV10 in VASP. The learned potential PET-MAD ranked its faces and endings, and with D3 chose the arrangement, and but for magnetic metals and some other magnets set the film's thinning and inner displacements and each slab's far face, which DFT holds as they are. r²SCAN+rVV10 in our DFT code (PAW, 480 eV, dipole correction) relaxed up to 6 Å on each side of the interface, and the same atoms of each slab alone, for up to three pairs of endings. The values are those of the pair with the highest work of separation less the cost of its two cuts, which is the potential's less what the bare slabs gain in DFT. Band edges are those of the unstrained bulk crystals in HSE06, plus any spin–orbit shift from r²SCAN in VASP, lined up by the atoms' potentials in each slab's middle, and followed to the interface along any field there.", "check_against_measurements": {"summary": "The valence offsets were compared with published measurements on 103 pairs, whatever face was measured, and the conduction offsets on 40, many of them derived from measured gaps. They were 0.91 and 0.93 eV off (root mean square). Half of the valence offsets were within 0.38 eV, but 19 missed by over 1 eV, and the worst by 3.9 eV. Sorted afterwards, those with a face that is said to be made neutral by a partly filled plane, or with a warning of a field, did no better than predicting no change, and those with a gap of over 6 eV were about 1.2 eV off. The work and the dipole are unchecked. About a fifth of the library was added after this comparison: most of its magnets, ordered alloys and semimetals, every crystal of over 24 atoms, and those with Pr, Nd or a noble gas.", "properties": {"valence offset": {"bar": "missed, with a mean error in a change of 0.92 eV, against a bar of 0.35 and 1.76 for predicting no change", "least_change_taken_as_resolved": "0.95 eV"}, "conduction offset": {"bar": "missed, with a mean error in a change of 0.70 eV, against a bar of 0.35 and 1.42 for predicting no change", "least_change_taken_as_resolved": "0.95 eV"}}}, "known_limit": "Our DFT code often warns that a k-mesh, which is shifted off Γ, lacks the crystal's symmetry. For 107 bulk crystals with that warning, the HSE06 gaps were within 0.1 eV of VASP's. Its effect on the slabs is untested.", "warnings": ["Nothing tests how far the two crystals would react in time, or whether this interface could be grown. Other faces, endings or oxygen contents can give very different values."], "caution": "Some of these results are doubtful; see the notes after them.", "substrate": {"formula": "Rh2S3", "space_group": "Pbcn", "lattice_lengths_A": [8.486, 5.989, 6.145], "face": "(100)", "cells_in_the_ending": 1, "outer_planes_before_relaxing": "S₂, Rh₂ at 0.4 Å, S₂ at 1.3 Å, Rh₂ at 2.2 Å", "on_the_relaxed_bare_face": "each element's outermost atom lies at a depth of 0.0 Å for S and 0.5 Å for Rh", "hse06_gap_eV": 1.14, "r2scan_rvv10_gap_without_spin_orbit_coupling_eV": 0.46, "spin_orbit_coupling_included": true, "bare_ionisation_energy_eV": 5.7, "bare_electron_affinity_eV": 4.55}, "film": {"formula": "CdSiAs2", "space_group": "I-42d", "lattice_lengths_A": [5.9, 5.9, 10.918], "face": "(101)", "cells_in_the_ending": 2, "outer_planes_before_relaxing": "Cd, As at 0.6 Å, Cd at 1.3 Å, As₂ at 2.2 Å", "on_the_relaxed_bare_face": "each element's outermost atom lies at a depth of 0.0 Å for As, 0.5 Å for Cd and 2.1 Å for Si", "note": "The lattice lengths are the unstrained crystal's, and the bare levels the strained film's.", "hse06_gap_eV": 1.45, "r2scan_rvv10_gap_without_spin_orbit_coupling_eV": 1.13, "spin_orbit_coupling_included": true, "bare_ionisation_energy_eV": 5.12, "bare_electron_affinity_eV": 3.67}, "fit": "2 cells of CdSiAs₂(101) on 2 of Rh₂S₃(100), with [010] along [010], in 73.6 Å² and 200 atoms; the film is strained by +1.5% and −1.0% in the plane and −0.3% along its normal", "values": {"valence_offset_eV": 0.27, "conduction_offset_eV": 0.58, "work_of_separation_J_per_m2": 0.68, "shortest_distance_across_A": 2.44, "interface_dipole_eV": -0.31, "alignment": "staggered (type II), with the lower conduction edge in Rh₂S₃ and the higher valence edge in CdSiAs₂"}, "standard_errors": {}, "definitions": {"valence_offset_eV": "The film's valence edge less the substrate's.", "conduction_offset_eV": "The film's conduction edge less the substrate's.", "work_of_separation_J_per_m2": "The energy to part the interface into two relaxed slabs, with the film still strained.", "shortest_distance_across_A": "The shortest distance between an atom of the substrate and one of the film.", "interface_dipole_eV": "How far joining raises the film's levels against the substrate's, from where a common vacuum level puts them."}, "search": ["the learned potential PET-MAD, with D3's dispersion, relaxed 32 placings, and has a work of separation of 0.70 J/m² for this one", "Rh₂S₃ ends, before relaxing and in one cell of its face, in S₂, Rh₂ at 0.4 Å, S₂ at 1.3 Å, Rh₂ at 2.2 Å", "CdSiAs₂(101) is made neutral by a partly filled outer plane, and ends, before relaxing and in 2 cells of its face, in Cd, As at 0.6 Å, Cd at 1.3 Å, As₂ at 2.2 Å"], "other_endings": [], "bonding": "shortest distance across 2.44 Å (As–Rh, the film's atom first); contacts within 1.17 times their covalent radii and 0.7 Å of both atoms' shortest: As–Rh 1.4 per nm² at 2.44 Å, Cd–S 1.4 per nm² at 2.74 Å, Cd–Rh 2.7 per nm² at 2.92–3.00 Å", "structure": {"cell_A": [[5.989, 0.0, 0.0], [0.0, 12.289, 0.0], [0.0, 0.0, 64.8]], "symbols": "S S Rh Rh S S Rh Rh S S S S Rh Rh S S Rh Rh S S S S Rh Rh S S Rh Rh S S S S Rh Rh S S Rh Rh S S S S Rh Rh S S Rh Rh S S S S Rh Rh S S Rh Rh S S S S Rh Rh S S Rh Rh S S S S Rh Rh S S Rh Rh S S S S Rh Rh S S Rh Rh S S S S Rh Rh S S Rh Rh S S S S Rh Rh S S Rh Rh S S S S Rh Rh S S Rh Rh S S Cd As Cd As As Si Si As As Si Si As As Cd Cd As As Cd Cd As As Si Si As As Si Si As As Cd Cd As As Cd Cd As As Si Si As As Si Si As As Cd Cd As As Cd Cd As As Si Si As As Si Si As As Cd Cd As As Cd Cd As As Si Si As As Si Si As As Cd As Cd", "substrate_atoms": 120, "positions_from_the_learned_potential_A": [[3.63, 0.63, 6.73], [2.35, 3.71, 6.73], [4.38, 2.78, 7.25], [1.6, 5.85, 7.25], [0.33, 1.49, 7.96], [5.65, 4.56, 7.96], [1.5, 3.26, 8.93], [4.49, 0.19, 8.93], [2.37, 5.47, 9.35], [3.62, 2.39, 9.35], [0.65, 2.42, 10.96], [5.33, 5.49, 10.96], [1.48, 0.2, 11.34], [4.51, 3.27, 11.34], [2.71, 4.61, 12.25], [3.28, 1.54, 12.25], [4.5, 5.94, 13.16], [1.49, 2.87, 13.16], [5.34, 3.73, 13.54], [0.65, 0.65, 13.54], [3.65, 0.65, 15.21], [2.34, 3.73, 15.21], [4.48, 2.87, 15.59], [1.51, 5.94, 15.59], [0.29, 1.54, 16.49], [5.7, 4.61, 16.49], [1.51, 3.27, 17.4], [4.48, 0.2, 17.4], [2.34, 5.49, 17.78], [3.65, 2.42, 17.78], [0.65, 2.42, 19.45], [5.34, 5.49, 19.45], [1.49, 0.2, 19.83], [4.5, 3.27, 19.83], [2.71, 4.61, 20.74], [3.28, 1.54, 20.74], [4.5, 5.94, 21.64], [1.49, 2.87, 21.64], [5.34, 3.73, 22.02], [0.65, 0.65, 22.02], [3.65, 0.65, 23.69], [2.34, 3.73, 23.69], [4.48, 2.87, 24.07], [1.51, 5.94, 24.07], [0.29, 1.54, 24.98], [5.7, 4.61, 24.98], [1.51, 3.27, 25.9], [4.48, 0.2, 25.88], [2.34, 5.48, 26.27], [3.65, 2.42, 26.29], [0.63, 2.4, 27.92], [5.37, 5.47, 27.87], [1.48, 0.18, 28.31], [4.5, 3.26, 28.33], [2.65, 4.54, 29.28], [3.32, 1.48, 29.29], [4.58, 5.78, 30.01], [1.4, 2.76, 30.04], [5.34, 3.67, 30.58], [0.63, 0.61, 30.52], [3.63, 6.78, 6.73], [2.35, 9.86, 6.73], [4.38, 8.92, 7.25], [1.6, 12.0, 7.25], [0.33, 7.63, 7.96], [5.65, 10.7, 7.96], [1.5, 9.41, 8.93], [4.49, 6.33, 8.93], [2.37, 11.61, 9.35], [3.62, 8.54, 9.35], [0.65, 8.56, 10.96], [5.33, 11.63, 10.96], [1.48, 6.34, 11.34], [4.51, 9.41, 11.34], [2.71, 10.75, 12.25], [3.28, 7.68, 12.25], [4.5, 12.09, 13.16], [1.49, 9.02, 13.16], [5.34, 9.87, 13.54], [0.65, 6.8, 13.54], [3.65, 6.8, 15.21], [2.34, 9.87, 15.21], [4.48, 9.02, 15.59], [1.51, 12.09, 15.59], [0.29, 7.68, 16.49], [5.7, 10.75, 16.49], [1.51, 9.42, 17.4], [4.48, 6.35, 17.4], [2.34, 11.63, 17.78], [3.65, 8.56, 17.78], [0.65, 8.56, 19.45], [5.34, 11.63, 19.45], [1.49, 6.35, 19.83], [4.5, 9.42, 19.83], [2.71, 10.75, 20.74], [3.28, 7.68, 20.74], [4.5, 12.09, 21.64], [1.49, 9.02, 21.64], [5.34, 9.87, 22.02], [0.65, 6.8, 22.02], [3.65, 6.8, 23.69], [2.34, 9.87, 23.69], [4.48, 9.02, 24.07], [1.51, 12.09, 24.07], [0.29, 7.68, 24.98], [5.7, 10.75, 24.98], [1.51, 9.41, 25.88], [4.48, 6.34, 25.89], [2.34, 11.63, 26.27], [3.65, 8.56, 26.27], [0.66, 8.54, 27.88], [5.35, 11.61, 27.87], [1.48, 6.33, 28.3], [4.52, 9.4, 28.28], [2.7, 10.72, 29.23], [3.34, 7.6, 29.22], [4.55, 12.0, 30.03], [1.49, 8.95, 30.08], [5.4, 9.85, 30.47], [0.69, 6.72, 30.51], [1.01, 6.48, 57.59], [5.05, 5.0, 58.07], [0.68, 3.31, 56.79], [5.4, 1.03, 56.51], [2.87, 7.67, 56.35], [0.81, 11.8, 55.44], [4.15, 5.67, 56.01], [2.84, 3.77, 55.32], [5.83, 9.73, 55.59], [4.07, 1.85, 54.72], [1.19, 8.0, 54.67], [2.68, 12.27, 54.21], [5.63, 6.23, 54.22], [4.22, 10.22, 53.47], [1.11, 4.21, 53.36], [5.35, 2.31, 52.77], [2.39, 8.46, 52.72], [1.13, 0.43, 52.1], [4.13, 6.58, 52.1], [5.62, 10.73, 51.24], [2.62, 4.58, 51.24], [1.12, 8.95, 50.81], [4.12, 2.8, 50.81], [2.87, 0.92, 50.16], [5.86, 7.06, 50.16], [4.12, 11.32, 49.51], [1.12, 5.17, 49.51], [2.62, 9.54, 49.08], [5.62, 3.39, 49.08], [4.13, 7.54, 48.22], [1.13, 1.4, 48.22], [5.37, 11.82, 47.57], [2.37, 5.67, 47.57], [1.13, 9.95, 46.93], [4.13, 3.8, 46.93], [5.62, 7.95, 46.07], [2.62, 1.81, 46.07], [1.12, 6.17, 45.63], [4.12, 0.03, 45.63], [2.87, 10.43, 44.99], [5.86, 4.28, 44.99], [4.12, 8.54, 44.34], [1.12, 2.39, 44.34], [2.62, 6.76, 43.9], [5.62, 0.62, 43.9], [4.13, 4.76, 43.04], [1.13, 10.91, 43.04], [5.37, 9.04, 42.4], [2.37, 2.89, 42.4], [1.13, 7.17, 41.75], [4.13, 1.02, 41.75], [5.62, 5.17, 40.89], [2.62, 11.32, 40.89], [1.12, 3.39, 40.46], [4.12, 9.54, 40.46], [2.87, 7.65, 39.81], [5.86, 1.51, 39.81], [4.12, 5.76, 39.16], [1.12, 11.91, 39.16], [2.62, 3.98, 38.72], [5.62, 10.13, 38.72], [4.13, 1.99, 37.87], [1.13, 8.13, 37.87], [5.38, 6.23, 37.27], [2.35, 0.14, 37.19], [1.22, 4.46, 36.47], [4.16, 10.6, 36.56], [5.69, 2.4, 35.74], [2.7, 8.54, 35.85], [1.13, 0.57, 35.17], [4.14, 6.73, 35.35], [2.84, 4.98, 34.37], [5.83, 10.97, 34.55], [3.85, 2.94, 34.47], [1.11, 8.96, 34.15], [2.45, 1.44, 33.36], [5.92, 6.95, 33.83], [3.87, 11.57, 32.79], [2.4, 9.43, 32.3], [4.41, 7.89, 31.98]], "relaxed_positions_A": [[3.63, 0.63, 6.73], [2.35, 3.71, 6.73], [4.38, 2.78, 7.25], [1.6, 5.85, 7.25], [0.33, 1.49, 7.96], [5.65, 4.56, 7.96], [1.5, 3.26, 8.93], [4.49, 0.19, 8.93], [2.37, 5.47, 9.35], [3.62, 2.39, 9.35], [0.65, 2.42, 10.96], [5.33, 5.49, 10.96], [1.48, 0.2, 11.34], [4.51, 3.27, 11.34], [2.71, 4.61, 12.25], [3.28, 1.54, 12.25], [4.5, 5.94, 13.16], [1.49, 2.87, 13.16], [5.34, 3.73, 13.54], [0.65, 0.65, 13.54], [3.65, 0.65, 15.21], [2.34, 3.73, 15.21], [4.48, 2.87, 15.59], [1.51, 5.94, 15.59], [0.29, 1.54, 16.49], [5.7, 4.61, 16.49], [1.51, 3.27, 17.4], [4.48, 0.2, 17.4], [2.34, 5.49, 17.78], [3.65, 2.42, 17.78], [0.65, 2.42, 19.45], [5.34, 5.49, 19.45], [1.49, 0.2, 19.83], [4.5, 3.27, 19.83], [2.71, 4.61, 20.74], [3.28, 1.54, 20.74], [4.5, 5.94, 21.64], [1.49, 2.87, 21.64], [5.34, 3.73, 22.02], [0.65, 0.65, 22.02], [3.65, 0.65, 23.69], [2.34, 3.73, 23.69], [4.48, 2.87, 24.07], [1.51, 5.94, 24.07], [0.29, 1.54, 24.98], [5.7, 4.61, 24.98], [1.52, 3.28, 25.9], [4.47, 0.21, 25.89], [2.35, 5.48, 26.26], [3.65, 2.42, 26.28], [0.64, 2.42, 27.93], [5.35, 5.48, 27.9], [1.47, 0.2, 28.29], [4.49, 3.28, 28.33], [2.67, 4.56, 29.3], [3.31, 1.5, 29.28], [4.6, 5.81, 30.03], [1.4, 2.75, 30.06], [5.33, 3.69, 30.57], [0.62, 0.62, 30.53], [3.63, 6.78, 6.73], [2.35, 9.86, 6.73], [4.38, 8.92, 7.25], [1.6, 12.0, 7.25], [0.33, 7.63, 7.96], [5.65, 10.7, 7.96], [1.5, 9.41, 8.93], [4.49, 6.33, 8.93], [2.37, 11.61, 9.35], [3.62, 8.54, 9.35], [0.65, 8.56, 10.96], [5.33, 11.63, 10.96], [1.48, 6.34, 11.34], [4.51, 9.41, 11.34], [2.71, 10.75, 12.25], [3.28, 7.68, 12.25], [4.5, 12.09, 13.16], [1.49, 9.02, 13.16], [5.34, 9.87, 13.54], [0.65, 6.8, 13.54], [3.65, 6.8, 15.21], [2.34, 9.87, 15.21], [4.48, 9.02, 15.59], [1.51, 12.09, 15.59], [0.29, 7.68, 16.49], [5.7, 10.75, 16.49], [1.51, 9.42, 17.4], [4.48, 6.35, 17.4], [2.34, 11.63, 17.78], [3.65, 8.56, 17.78], [0.65, 8.56, 19.45], [5.34, 11.63, 19.45], [1.49, 6.35, 19.83], [4.5, 9.42, 19.83], [2.71, 10.75, 20.74], [3.28, 7.68, 20.74], [4.5, 12.09, 21.64], [1.49, 9.02, 21.64], [5.34, 9.87, 22.02], [0.65, 6.8, 22.02], [3.65, 6.8, 23.69], [2.34, 9.87, 23.69], [4.48, 9.02, 24.07], [1.51, 12.09, 24.07], [0.29, 7.68, 24.98], [5.7, 10.75, 24.98], [1.5, 9.41, 25.87], [4.48, 6.35, 25.89], [2.34, 11.63, 26.27], [3.64, 8.56, 26.26], [0.64, 8.54, 27.87], [5.34, 11.62, 27.89], [1.49, 6.32, 28.29], [4.5, 9.42, 28.28], [2.68, 10.73, 29.23], [3.32, 7.62, 29.23], [4.55, 12.0, 30.02], [1.47, 8.96, 30.05], [5.38, 9.86, 30.48], [0.72, 6.75, 30.5], [1.03, 6.49, 57.6], [5.07, 5.0, 58.09], [0.69, 3.32, 56.81], [5.42, 1.03, 56.53], [2.88, 7.67, 56.36], [0.82, 11.8, 55.46], [4.17, 5.67, 56.03], [2.85, 3.77, 55.34], [5.84, 9.74, 55.6], [4.09, 1.85, 54.74], [1.2, 8.0, 54.69], [2.7, 12.28, 54.22], [5.65, 6.23, 54.23], [4.24, 10.22, 53.49], [1.12, 4.21, 53.37], [5.37, 2.31, 52.78], [2.41, 8.47, 52.73], [1.15, 0.44, 52.12], [4.14, 6.58, 52.12], [5.63, 10.73, 51.26], [2.64, 4.59, 51.26], [1.14, 8.95, 50.82], [4.13, 2.81, 50.82], [2.88, 0.92, 50.18], [5.88, 7.06, 50.18], [4.13, 11.32, 49.53], [1.14, 5.18, 49.53], [2.64, 9.54, 49.09], [5.63, 3.4, 49.09], [4.14, 7.54, 48.23], [1.15, 1.4, 48.23], [5.38, 11.82, 47.59], [2.39, 5.67, 47.59], [1.15, 9.95, 46.94], [4.14, 3.81, 46.94], [5.63, 7.95, 46.08], [2.64, 1.81, 46.08], [1.14, 6.17, 45.65], [4.13, 0.03, 45.65], [2.88, 10.43, 45.0], [5.88, 4.29, 45.0], [4.13, 8.54, 44.35], [1.14, 2.4, 44.35], [2.64, 6.76, 43.91], [5.63, 0.62, 43.91], [4.14, 4.77, 43.06], [1.15, 10.91, 43.06], [5.38, 9.04, 42.41], [2.39, 2.9, 42.41], [1.15, 7.17, 41.77], [4.14, 1.03, 41.77], [5.63, 5.18, 40.91], [2.64, 11.32, 40.91], [1.14, 3.4, 40.47], [4.13, 9.54, 40.47], [2.88, 7.65, 39.82], [5.88, 1.51, 39.82], [4.13, 5.76, 39.18], [1.14, 11.91, 39.18], [2.64, 3.99, 38.74], [5.63, 10.13, 38.74], [4.14, 1.99, 37.88], [1.15, 8.13, 37.88], [5.4, 6.22, 37.28], [2.36, 0.14, 37.19], [1.24, 4.47, 36.5], [4.17, 10.6, 36.6], [5.73, 2.4, 35.74], [2.71, 8.55, 35.84], [1.13, 0.55, 35.19], [4.15, 6.71, 35.36], [2.83, 4.97, 34.39], [5.82, 10.96, 34.57], [3.85, 2.92, 34.53], [1.1, 8.96, 34.17], [2.46, 1.45, 33.37], [5.94, 6.91, 33.84], [3.83, 11.51, 32.89], [2.34, 9.42, 32.28], [4.35, 7.88, 32.08]], "largest_force_eV_per_A": 0.05}, "notes_on_the_results": {"warnings": ["CdSiAs₂'s bare levels, and so the dipole, are those of its partly filled plane, and may be far from a real surface's. So may the line-up, where the crystals hardly bond."]}, "run_times": ["structure search with the learned potential PET-MAD and D3 (200 atoms): 455 s on 16 vCPUs (AMD EPYC).", "r²SCAN+rVV10 potentials and edges of a bulk crystal in our DFT code, 2 runs (8 to 20 atoms): 7 to 9 s each on 16 vCPUs (AMD EPYC, Intel Xeon).", "HSE06 band edges of a bulk crystal in our DFT code (20 atoms): 10 s on 60 vCPUs (AMD EPYC).", "HSE06 band edges of a bulk crystal in our DFT code (8 atoms): 12 s on 16 vCPUs (AMD EPYC).", "r²SCAN+rVV10 relaxation of a slab in our DFT code, 3 runs (80 to 200 atoms): 188 to 1,616 s each on 16 vCPUs (AMD EPYC).", "r²SCAN+rVV10 single point of a slab in our DFT code, 3 runs (80 to 200 atoms): 79 to 464 s each on 16 vCPUs (AMD EPYC)."]}